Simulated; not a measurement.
{"formula": "NiAsTe", "space_group": "Pmn2_1", "property": "plasma frequency and Fermi velocity", "method": {"name": "r²SCAN", "program": "The DFT code and BoltzTraP2 26.3.1", "known_error": "In our tests on 28 metals, its plasma frequencies missed the measured ones by 13% in the median and were mostly too high, most of all in the magnets Fe and FeSn, at 1.7 and 2.6 times the measured."}, "notes": ["BoltzTraP2 interpolated the bands from 744 irreducible k-points. The sums over the Fermi surface are at 300 K, without spin–orbit coupling. The plasma frequency is Drude's, unscreened. All electrons are taken to have one mean free path λ, which isn't calculated. Correlations that make electrons heavier are left out."], "structure": {"cell": {"a": 3.812, "b": 5.038, "c": 6.072}, "sites": [["As", "2a", 0, 0.0283, 0], ["Ni", "2a", 0, 0.2256, 0.3624], ["Te", "2a", 0, 0.46, 0.7362]], "relaxed_in": "r²SCAN", "starting_structure": "a guess, made by putting other elements into a known structure and scaling its cell"}, "values": {"plasma_frequency_eV": 4.61, "rms_fermi_velocity_1e5_m_per_s": 5.35, "resistivity_times_mean_free_path_1e-16_ohm_m2": 13.3, "lowest_plasma_frequency_eV": 4.16, "highest_plasma_frequency_eV": 4.86, "resistivity_times_mean_free_path_along_best_axis_1e-16_ohm_m2": 12.0, "resistivity_times_mean_free_path_along_worst_axis_1e-16_ohm_m2": 15.2}, "ground_state": {"method": "r²SCAN", "program": "dft", "energy_above_hull_meV_per_atom": 57, "magnetic_order": "none"}, "notes_on_the_results": {"notes": ["The plasma frequency is 4.86 eV along c, 4.77 along b and 4.16 along a, with a root mean square of 4.61. On their own k-mesh, these sums have 0.55 states per eV and atom at the Fermi level.", "The resistivity times λ is 12.0 × 10⁻¹⁶ Ω m² along c, 13.0 along b and 15.2 along a, with a harmonic mean of 13.3.", "The remaining notes are on the crystal's structure and ground state.", "Another structure of this formula, one built by analogy with a form of FeAsTe, in space group P2_1/c, lies 10 meV per atom below the crystal."]}, "run_times": {"this_property": ["r²SCAN single point with band energies (6 atoms, 400 k-points, bands at 120 k-points): 55 s on 4 vCPUs (Intel Xeon).", "r²SCAN single point with band energies, 4 runs (6 atoms, 400 k-points): from 7 s (bands at 295 k-points) to 20 s (bands at 320 k-points) on 16 vCPUs, summing to 55 s.", "BoltzTraP2, band interpolation and Boltzmann transport, 3 runs (6 atoms, 5 bands): from 7 s (120 irreducible k-points) to 8 s (744 irreducible k-points) on 4 vCPUs (AMD EPYC), summing to 22 s.", "Together these used 20 vCPU-minutes."]}}